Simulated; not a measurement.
{"material": "R-3c TeO₃(01-12) on Fdd2 PtF₄(010)", "family": "junctions of semiconductors and insulators", "design": {"substrate": "PtF4", "film": "TeO3", "fit": 1}, "method": "One abrupt interface between two stoichiometric slabs in vacuum, at 0 K, with the film strained to the substrate. Each crystal was relaxed beforehand in r²SCAN+rVV10 in VASP. The learned potential PET-MAD ranked its faces and endings, and with D3 chose the arrangement, and but for a ferromagnet set the film's thinning and inner displacements and each slab's far face, which DFT holds as they are. r²SCAN+rVV10 in our DFT code (PAW, 480 eV, dipole correction) relaxed up to 6 Å on each side of the interface, and the same atoms of each slab alone, for up to three pairs of endings. The values are those of the pair with the highest work of separation less what its two cuts cost in the potential. Band edges are those of the unstrained bulk crystals in HSE06, plus any spin–orbit shift from r²SCAN in VASP, lined up by the atoms' potentials in each slab's middle, and followed to the interface along any field there.", "check_against_measurements": {"summary": "The valence offsets were compared with published measurements on 103 pairs, whatever face was measured, and the conduction offsets on 40, many of them derived from measured gaps. They were 0.91 and 0.93 eV off (root mean square). Half of the valence offsets were within 0.38 eV, but 19 missed by over 1 eV, and the worst by 3.9 eV. Sorted afterwards, those with a face that is said to be made neutral by a partly filled plane, or with a warning of a field, did no better than predicting no change, and those with a gap of over 6 eV were about 1.2 eV off. The work and the dipole are unchecked. About a fifth of the library was added after this comparison: most of its magnets, ordered alloys and semimetals, every crystal of over 24 atoms, and those with Pr, Nd or a noble gas.", "properties": {"valence offset": {"bar": "missed, with a mean error in a change of 0.92 eV, against a bar of 0.35 and 1.76 for predicting no change", "least_change_taken_as_resolved": "0.95 eV"}, "conduction offset": {"bar": "missed, with a mean error in a change of 0.70 eV, against a bar of 0.35 and 1.42 for predicting no change", "least_change_taken_as_resolved": "0.95 eV"}}}, "warnings": ["Nothing tests whether the two crystals would react, or whether this interface could be grown. Other faces, endings or oxygen contents can give very different values."], "caution": "Some of these results are doubtful; see the notes after them.", "substrate": {"formula": "PtF4", "space_group": "Fdd2", "lattice_lengths_A": [9.236, 9.595, 5.534], "face": "(010)", "cells_in_the_ending": 1, "outer_planes_before_relaxing": "F, F at 0.8 Å, Pt at 1.6 Å, F₂ at 2.4 Å", "hse06_gap_eV": 3.3, "spin_orbit_coupling_included": true, "bare_ionisation_energy_eV": 11.69, "bare_electron_affinity_eV": 8.38}, "film": {"formula": "TeO3", "space_group": "R-3c", "lattice_lengths_A": [4.883, 4.883, 13.041], "face": "(01-12)", "cells_in_the_ending": 1, "outer_planes_before_relaxing": "O, O₂ at 1.3 Å, Te₂ at 1.8 Å, O₂ at 2.3 Å", "hse06_gap_eV": 3.15, "spin_orbit_coupling_included": true, "bare_ionisation_energy_eV": 11.07, "bare_electron_affinity_eV": 7.93}, "fit": "2 cells of TeO₃(01-12) on 2 of PtF₄(010), with [01-1-1] along [101], in 51.1 Å² and 176 atoms; the film is strained by +4.3% and −3.1% in the plane and −0.6% along its normal", "values": {"valence_offset_eV": -1.33, "conduction_offset_eV": -1.49, "work_of_separation_J_per_m2": 1.09, "shortest_distance_across_A": 1.96, "interface_dipole_eV": -1.94, "alignment": "staggered (type II), with the lower conduction edge in TeO₃ and the higher valence edge in PtF₄"}, "standard_errors": {}, "definitions": {"valence_offset_eV": "The film's valence edge less the substrate's.", "conduction_offset_eV": "The film's conduction edge less the substrate's.", "work_of_separation_J_per_m2": "The energy to part the interface into two relaxed slabs, with the film still strained.", "shortest_distance_across_A": "The shortest distance between an atom of the substrate and one of the film.", "interface_dipole_eV": "How far joining raises the film's levels against the substrate's, from where a common vacuum level puts them."}, "search": ["the learned potential PET-MAD, with D3's dispersion, relaxed 32 placings, and has a work of separation of 1.09 J/m² for this one", "PtF₄ ends, before relaxing and in one cell of its face, in F, F at 0.8 Å, Pt at 1.6 Å, F₂ at 2.4 Å", "TeO₃ ends, before relaxing and in one cell of its face, in O, O₂ at 1.3 Å, Te₂ at 1.8 Å, O₂ at 2.3 Å"], "other_endings": [], "bonding": "shortest distance across 1.96 Å (O–Pt, the film's atom first); contacts within 1.17 times their covalent radii and 0.7 Å of both atoms' shortest: O–Pt 3.9 per nm² at 1.96–2.04 Å, Te–F 3.9 per nm² at 2.00–2.07 Å", "structure": {"cell_A": [[5.383, 0.0, 0.0], [-0.305, 9.494, 0.0], [0.0, 0.0, 56.0]], "symbols": "F F Pt F F F F Pt F F F F Pt F F F F Pt F F F F Pt F F F F Pt F F F F Pt F F F F Pt F F F F Pt F F F F Pt F F F F Pt F F F F Pt F F F F Pt F F F F Pt F F F F Pt F F F F Pt F F O O O Te Te O O O O O O Te Te O O O O O O Te Te O O O O O O Te Te O O O O O O Te Te O O O O O O Te Te O O O O O O Te Te O O O O O O Te Te O O O O O O Te Te O O O O O O Te Te O O O O O O Te Te O O O O O O Te Te O O O", "substrate_atoms": 80, "positions_from_the_learned_potential_A": [[1.55, 4.85, 7.35], [4.12, 4.85, 8.04], [5.35, 0.37, 8.94], [2.27, 3.35, 9.48], [3.58, 0.85, 9.82], [0.95, 0.81, 10.63], [4.91, 3.16, 10.47], [2.67, 0.05, 11.37], [1.45, 4.2, 12.1], [2.9, 1.87, 12.23], [4.18, 4.22, 12.95], [0.17, 1.86, 13.0], [3.95, 2.4, 13.81], [3.62, 0.72, 14.61], [2.21, 3.08, 14.62], [4.9, 3.08, 15.39], [0.93, 0.72, 15.4], [1.25, 2.4, 16.21], [2.89, 1.89, 17.01], [1.48, 4.25, 17.02], [0.21, 1.87, 17.79], [4.16, 4.26, 17.8], [5.37, 0.03, 18.6], [2.2, 3.09, 19.41], [3.63, 0.7, 19.42], [0.94, 0.7, 20.19], [4.89, 3.09, 20.2], [2.68, 0.03, 21.0], [1.44, 4.2, 21.78], [2.77, 1.84, 21.93], [4.12, 4.22, 22.55], [0.02, 1.86, 22.43], [3.91, 2.38, 23.43], [3.8, 0.71, 24.27], [2.44, 3.06, 24.74], [5.08, 3.06, 24.83], [1.28, 0.71, 24.63], [1.04, 2.12, 25.89], [2.57, 1.6, 27.07], [4.99, 1.21, 26.7], [4.39, 0.1, 7.35], [1.58, 0.1, 8.04], [2.5, 5.12, 8.94], [4.81, 8.1, 9.48], [0.74, 5.59, 9.82], [3.49, 5.56, 10.63], [2.07, 7.91, 10.47], [5.21, 4.8, 11.37], [3.99, 8.95, 12.1], [0.06, 6.62, 12.23], [1.34, 8.97, 12.95], [2.71, 6.61, 13.0], [1.1, 7.15, 13.81], [0.78, 5.47, 14.61], [4.75, 7.82, 14.62], [2.06, 7.82, 15.39], [3.47, 5.47, 15.4], [3.79, 7.15, 16.21], [0.04, 6.64, 17.01], [4.02, 9.0, 17.02], [2.75, 6.62, 17.79], [1.31, 9.01, 17.8], [2.52, 4.77, 18.6], [4.74, 7.84, 19.41], [0.79, 5.45, 19.42], [3.48, 5.45, 20.19], [2.05, 7.84, 20.2], [5.22, 4.77, 21.0], [3.98, 8.98, 21.8], [0.15, 6.59, 21.91], [1.38, 8.94, 22.58], [2.85, 6.63, 22.44], [1.32, 7.09, 23.42], [1.01, 5.39, 24.13], [5.08, 7.71, 24.42], [2.4, 7.83, 24.95], [3.42, 5.51, 24.71], [4.04, 6.9, 25.85], [-0.02, 5.74, 26.47], [2.67, 6.42, 27.21], [1.1, 6.62, 48.65], [0.05, 4.33, 47.44], [2.77, 4.94, 47.48], [1.07, 5.95, 46.98], [3.69, 8.35, 46.66], [2.1, 7.41, 46.19], [4.67, 6.72, 46.41], [4.0, 4.36, 44.96], [1.2, 5.22, 45.13], [3.03, 6.75, 43.8], [0.29, 7.47, 43.8], [3.99, 8.29, 43.22], [1.36, 5.92, 43.29], [5.08, 5.11, 42.73], [2.46, 4.38, 42.74], [1.48, 6.65, 41.48], [4.2, 7.56, 41.48], [0.74, 4.34, 40.22], [3.37, 5.08, 40.21], [1.68, 5.92, 39.71], [4.29, 8.29, 39.71], [2.62, 7.49, 39.2], [-0.01, 6.76, 39.21], [4.55, 4.28, 37.95], [1.88, 5.18, 37.95], [3.66, 6.72, 36.69], [0.9, 7.45, 36.68], [4.59, 8.29, 36.18], [1.98, 5.92, 36.19], [0.3, 5.11, 35.67], [3.06, 4.38, 35.69], [2.08, 6.65, 34.42], [4.8, 7.56, 34.42], [1.34, 4.34, 33.16], [3.97, 5.08, 33.15], [2.28, 5.92, 32.67], [4.9, 8.29, 32.62], [3.26, 7.45, 32.07], [0.61, 6.75, 32.09], [5.18, 4.22, 30.82], [2.46, 5.16, 30.91], [4.2, 6.77, 29.57], [1.55, 7.54, 29.42], [-0.24, 8.33, 28.96], [2.57, 5.9, 29.19], [0.86, 5.27, 28.74], [3.63, 4.42, 28.5], [-0.25, 8.07, 27.08], [1.26, 1.88, 48.65], [-0.11, 9.07, 47.44], [2.93, 0.2, 47.48], [1.23, 1.2, 46.98], [3.84, 3.6, 46.66], [2.26, 2.66, 46.19], [4.83, 1.98, 46.41], [3.85, 9.11, 44.96], [1.35, 0.48, 45.13], [3.18, 2.01, 43.8], [0.44, 2.72, 43.8], [4.14, 3.54, 43.22], [1.52, 1.17, 43.29], [5.24, 0.37, 42.73], [2.3, 9.13, 42.74], [1.63, 1.91, 41.48], [4.35, 2.81, 41.48], [0.59, 9.09, 40.22], [3.52, 0.33, 40.21], [1.83, 1.17, 39.71], [4.45, 3.54, 39.71], [2.77, 2.74, 39.2], [0.14, 2.01, 39.21], [4.39, 9.03, 37.95], [2.03, 0.44, 37.95], [3.81, 1.97, 36.69], [1.05, 2.71, 36.68], [4.75, 3.55, 36.18], [2.13, 1.17, 36.19], [0.46, 0.37, 35.67], [2.9, 9.13, 35.69], [2.23, 1.91, 34.42], [4.95, 2.81, 34.42], [1.19, 9.09, 33.16], [4.12, 0.33, 33.15], [2.43, 1.18, 32.67], [5.05, 3.54, 32.63], [3.42, 2.69, 32.05], [0.75, 1.99, 32.11], [5.04, 8.99, 30.8], [2.61, 0.43, 30.89], [4.38, 2.01, 29.4], [1.7, 2.74, 29.55], [-0.02, 3.59, 28.98], [2.68, 1.15, 29.15], [1.04, 0.41, 28.58], [3.4, 9.18, 28.52], [0.59, 3.51, 27.17]], "relaxed_positions_A": [[1.55, 4.85, 7.35], [4.12, 4.85, 8.04], [5.35, 0.37, 8.94], [2.27, 3.35, 9.48], [3.58, 0.85, 9.82], [0.95, 0.81, 10.63], [4.91, 3.16, 10.47], [2.67, 0.05, 11.37], [1.45, 4.2, 12.1], [2.9, 1.87, 12.23], [4.18, 4.22, 12.95], [0.17, 1.86, 13.0], [3.95, 2.4, 13.81], [3.62, 0.72, 14.61], [2.21, 3.08, 14.62], [4.9, 3.08, 15.39], [0.93, 0.72, 15.4], [1.25, 2.4, 16.21], [2.89, 1.89, 17.01], [1.48, 4.25, 17.02], [0.21, 1.87, 17.79], [4.16, 4.26, 17.8], [5.37, 0.03, 18.6], [2.2, 3.09, 19.41], [3.63, 0.7, 19.42], [0.94, 0.7, 20.19], [4.89, 3.09, 20.2], [2.68, 0.03, 21.0], [1.45, 4.23, 21.8], [2.78, 1.84, 21.92], [4.11, 4.2, 22.54], [0.05, 1.89, 22.43], [3.92, 2.37, 23.42], [3.86, 0.71, 24.29], [2.44, 3.05, 24.72], [5.08, 3.07, 24.82], [1.31, 0.73, 24.6], [1.03, 2.12, 25.87], [2.57, 1.6, 27.07], [4.96, 1.26, 26.7], [4.39, 0.1, 7.35], [1.58, 0.1, 8.04], [2.5, 5.12, 8.94], [4.81, 8.1, 9.48], [0.74, 5.59, 9.82], [3.49, 5.56, 10.63], [2.07, 7.91, 10.47], [5.21, 4.8, 11.37], [3.99, 8.95, 12.1], [0.06, 6.62, 12.23], [1.34, 8.97, 12.95], [2.71, 6.61, 13.0], [1.1, 7.15, 13.81], [0.78, 5.47, 14.61], [4.75, 7.82, 14.62], [2.06, 7.82, 15.39], [3.47, 5.47, 15.4], [3.79, 7.15, 16.21], [0.04, 6.64, 17.01], [4.02, 9.0, 17.02], [2.75, 6.62, 17.79], [1.31, 9.01, 17.8], [2.52, 4.77, 18.6], [4.74, 7.84, 19.41], [0.79, 5.45, 19.42], [3.48, 5.45, 20.19], [2.05, 7.84, 20.2], [5.22, 4.77, 21.0], [3.99, 9.02, 21.81], [0.14, 6.59, 21.89], [1.38, 8.95, 22.58], [2.84, 6.66, 22.44], [1.3, 7.1, 23.4], [0.93, 5.42, 24.14], [5.05, 7.71, 24.4], [2.38, 7.85, 24.94], [3.34, 5.52, 24.68], [4.01, 6.88, 25.82], [-0.09, 5.71, 26.5], [2.61, 6.33, 27.16], [1.11, 6.62, 48.58], [0.05, 4.32, 47.38], [2.78, 4.94, 47.42], [1.08, 5.94, 46.92], [3.7, 8.34, 46.59], [2.11, 7.4, 46.12], [4.68, 6.72, 46.35], [4.01, 4.36, 44.9], [1.21, 5.22, 45.06], [3.04, 6.75, 43.74], [0.29, 7.47, 43.73], [4.0, 8.29, 43.15], [1.37, 5.92, 43.23], [5.09, 5.11, 42.66], [2.46, 4.38, 42.68], [1.48, 6.65, 41.41], [4.2, 7.55, 41.41], [0.75, 4.34, 40.15], [3.38, 5.08, 40.14], [1.68, 5.92, 39.65], [4.3, 8.29, 39.65], [2.63, 7.48, 39.13], [-0.0, 6.75, 39.15], [4.55, 4.28, 37.88], [1.89, 5.18, 37.88], [3.66, 6.71, 36.62], [0.91, 7.45, 36.61], [4.6, 8.29, 36.12], [1.99, 5.91, 36.12], [0.31, 5.11, 35.6], [3.06, 4.38, 35.62], [2.09, 6.65, 34.36], [4.81, 7.55, 34.36], [1.35, 4.34, 33.1], [3.98, 5.08, 33.09], [2.29, 5.91, 32.61], [4.91, 8.29, 32.55], [3.27, 7.44, 32.05], [0.62, 6.75, 32.06], [5.18, 4.18, 30.78], [2.47, 5.2, 30.86], [4.16, 6.8, 29.49], [1.53, 7.53, 29.35], [-0.25, 8.33, 28.88], [2.55, 5.91, 29.12], [0.84, 5.27, 28.78], [3.63, 4.43, 28.49], [-0.27, 8.08, 27.04], [1.26, 1.87, 48.58], [-0.1, 9.07, 47.38], [2.93, 0.19, 47.42], [1.23, 1.2, 46.92], [3.85, 3.59, 46.59], [2.26, 2.66, 46.12], [4.83, 1.97, 46.35], [3.85, 9.11, 44.9], [1.36, 0.47, 45.06], [3.19, 2.0, 43.74], [0.45, 2.72, 43.73], [4.15, 3.54, 43.15], [1.52, 1.17, 43.23], [5.24, 0.36, 42.66], [2.31, 9.13, 42.68], [1.64, 1.9, 41.41], [4.36, 2.81, 41.41], [0.6, 9.09, 40.15], [3.53, 0.33, 40.14], [1.84, 1.17, 39.65], [4.45, 3.54, 39.65], [2.78, 2.74, 39.13], [0.15, 2.01, 39.15], [4.4, 9.02, 37.88], [2.04, 0.43, 37.88], [3.82, 1.97, 36.62], [1.06, 2.7, 36.61], [4.75, 3.54, 36.12], [2.14, 1.17, 36.12], [0.46, 0.36, 35.6], [2.91, 9.13, 35.62], [2.24, 1.9, 34.36], [4.96, 2.81, 34.36], [1.2, 9.09, 33.1], [4.13, 0.33, 33.09], [2.44, 1.17, 32.6], [5.06, 3.53, 32.57], [3.43, 2.69, 32.03], [0.75, 1.99, 32.09], [5.04, 8.96, 30.75], [2.61, 0.45, 30.84], [4.35, 2.03, 29.37], [1.68, 2.72, 29.54], [-0.02, 3.59, 28.92], [2.68, 1.17, 29.09], [1.04, 0.41, 28.56], [3.39, 9.19, 28.53], [0.65, 3.53, 27.17]], "largest_force_eV_per_A": 0.215}, "notes_on_the_results": {"known_limit": "An outer plane is only partly filled on TeO₃(01-12) (which keeps O of a plane of O₂) and PtF₄(010) (which keeps F of a plane of F₂). Such a face's bare levels may be far from a real surface's, and so may the line-up where the crystals hardly bond. The comparison with measurements didn't count these among its partly filled polar planes. Our DFT code often warns that a k-mesh, which is shifted off Γ, lacks the crystal's symmetry. For 107 bulk crystals with that warning, the HSE06 gaps were within 0.1 eV of VASP's. Its effect on the slabs is untested.", "warnings": ["Alone, the slab of PtF₄ has states deep in its gap, as a face that isn't fully reconstructed does. Its bare levels, the dipole and the work may therefore be far from a real surface's.", "Alone, the slab of TeO₃ has states deep in its gap, as a face that isn't fully reconstructed does. Its bare levels, the dipole and the work may therefore be far from a real surface's."]}, "run_times": ["structure search with the learned potential PET-MAD and D3 (176 atoms): 686 s on 16 vCPUs (Intel Xeon).", "r²SCAN+rVV10 potentials and edges of a bulk crystal in our DFT code, 2 runs (8 to 10 atoms): 7 to 12 s each on 16 vCPUs (AMD EPYC, Intel Xeon).", "HSE06 band edges of a bulk crystal in our DFT code, 2 runs (8 to 10 atoms): 11 to 19 s each on 16 vCPUs (AMD EPYC).", "r²SCAN+rVV10 relaxation of a slab in our DFT code, 3 runs (80 to 176 atoms): 140 to 1,593 s each on 16 vCPUs (AMD EPYC, Intel Xeon).", "r²SCAN+rVV10 single point of a slab in our DFT code, 3 runs (80 to 176 atoms): 32 to 246 s each on 16 vCPUs (AMD EPYC)."]}